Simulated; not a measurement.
{"formula": "Nb7Se12", "space_group": "C2/m", "property": "orbital make-up of the electronic states", "method": {"name": "r²SCAN+rVV10, with Löwdin's projections of the states", "program": "our DFT code", "known_error": "In our tests on 61 crystals, our DFT code and VASP agreed within 0.05 eV on a centre and 1 point on a share nine times in ten, but another choice of orbitals often changes a share by 10 to 60% of itself, and typically moves a centre by 0.1 eV, or by 0.3 for an early metal's d and 0.7 for a metal's p."}, "notes": ["Our DFT code projects the states on free atoms' orbitals, made orthogonal by Löwdin's method, and our own script averages over energy, so counts and shares are approximate.", "A shell's centre is the mean energy of the middle 80% of its filled states, over all its element's atoms, and its marks are the means around their 10% and 90% points. Its count includes its share of the bonds, so a formally empty shell has one too.", "Energies are from the Fermi level, and states are counted down to −17 eV. A shell may have gaps between its marks, so its centre is a mean and needn't be a level. Weight in a distant band can pull a mark far out, and the centre too.", "Densities of states are of both spins, and are converged to about 5%, except beside narrow peaks and in dips. Those at the Fermi level are averaged over about 0.1 eV, so beside a steep edge they take in its tail.", "The rest of the states lies in shells that aren't named, such as most elements' outer s, or in no orbital, as between the atoms. Most metals' empty p shells aren't projected on, so their neighbours' counts and shares take in part of that weight.", "These states are calculated without spin–orbit coupling, which would split Se 4p.", "The remaining notes are on the crystal's structure and ground state.", "r²SCAN+rVV10 can give a metal moments that are too large, or that the real one lacks, and can choose the wrong order."], "caution": "The crystal's structure or ground state is in some doubt; see the notes after the results.", "structure": {"cell": {"a": 6, "b": 10.391, "c": 13.195, "beta": 98.68}, "sites": [["Nb", "2a", 0, 0, 0], ["Nb", "4i", 0.0837, 0, 0.252], ["Nb", "8j", 0.0841, 0.3334, 0.253], ["Se", "4i", 0.2062, 0, 0.6203], ["Se", "4i", 0.2975, 0, 0.8765], ["Se", "8j", 0.2104, 0.1692, 0.1235], ["Se", "8j", 0.2076, 0.3338, 0.6203]], "relaxed_in": "r²SCAN+rVV10", "starting_structure": "a guess, made by putting other elements into another crystal's structure, and relaxing or resizing it with learned potentials"}, "values": {"filled_shells": {"Nb 4d": {"electrons_per_atom": 4.2, "centre_eV": -2.63, "lower_mark_eV": null, "upper_mark_eV": -0.3}, "Se 4p": {"electrons_per_atom": 4.3, "centre_eV": -3.32, "lower_mark_eV": -5.4, "upper_mark_eV": -1.4}}, "states_at_the_fermi_level_per_eV_per_atom": 0.48, "mean_states_per_eV_per_atom_in_ranges_from_the_fermi_level": {"−1.5 to 0 eV": 0.51, "−0.3 to 0 eV": 0.72, "0 to 0.3 eV": 0.36, "0 to 1.5 eV": 0.23}, "shares_at_the_fermi_level_percent": {"Nb 4d": 76, "Se 4p": 20, "the rest": 4}, "states_at_the_fermi_level_per_eV_per_atom_of_its_element": {"Nb 4d": 0.98, "Se 4p": 0.16}}, "ground_state": {"method": "r²SCAN+rVV10", "program": "our DFT code", "energy_above_hull_meV_per_atom": 11, "magnetic_order": "antiferromagnetic", "kind_of_order_is_decided_in_this_method": false}, "notes_on_the_results": {"notes": ["Part of Nb 4d lies far down, among the s bands, which pull its lower mark down to −7.9 eV, so that isn't given as a value.", "Within 1.5 eV of the Fermi level the density of states, per eV and atom and averaged over about 0.1 eV, is highest (1.10) at −0.40 eV. It stays above half of that from −0.62 to −0.03 eV. Within 1.5 eV of the Fermi level it is lowest (0.025) at +0.75 eV.", "The remaining notes are on the crystal's structure and ground state.", "The magnetic order is undecided, since the lowest states are too close to rank with confidence."]}, "run_times": {"this_property": ["Our DFT code, r²SCAN+rVV10 single point with density of states (38 atoms, 147 k-points, 507-point k-mesh for the density of states, spin-polarised): 12 min on 16 vCPUs (AMD EPYC)."]}}